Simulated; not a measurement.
{"material": "Pm-3m HoRh(110) on P4₂/mnm SnO₂(110)", "family": "metals on semiconductors and insulators", "design": {"substrate": "SnO2", "film": "HoRh", "fit": 1}, "method": "One abrupt interface between two stoichiometric slabs in vacuum, at 0 K, with the film strained to the substrate. Indices are on the axes of each space group's standard setting. Each crystal was relaxed beforehand in r²SCAN+rVV10 in VASP. The learned potential PET-MAD ranked its faces and endings, and with D3 chose the arrangement, and but for magnetic metals and some other magnets set the film's thinning and inner displacements and each slab's far face, which DFT holds as they are. r²SCAN+rVV10 in our DFT code (PAW, 480 eV, dipole correction) relaxed up to 6 Å on each side of the interface, and the same atoms of each slab alone, for up to three pairs of endings. The values are those of the pair with the highest work of separation less the cost of its two cuts, which is the potential's less what the bare slabs gain in DFT. Band edges are those of the unstrained bulk crystals in HSE06, plus any spin–orbit shift from r²SCAN in VASP, lined up by the atoms' potentials in each slab's middle, and followed to the interface along any field there.", "check_against_measurements": {"summary": "The barriers were compared with published measurements on 249 pairs, whatever face was measured and with a pair's two barriers related by its measured gap, and were 0.45 eV off for electrons and 0.53 for holes (root mean square), with the largest misses on wide gaps. Their differences between two substrates under one metal beat predicting none, though for electrons only narrowly without the gaps of over 5 eV, but those between two metals on one substrate didn't: they were 0.44 eV off against 0.38, though 70% of those measured at 0.2 eV or more had the right sign. The works were compared with those of 62 pairs, mostly from liquid drops on ceramics or glass and then raised by 28% (the median by which the solid metals' calculated surface energies exceed their liquids' measured surface tensions), and were 0.76 J/m² too high on average, most of all on nitrides, SiC and diamond, and their differences were worse than predicting none (1.04 against 0.54 J/m²). The dipole is unchecked. Where two metals' barriers were calculated to differ by 0.65 eV or more, the measured difference was typically a third of that, so a ranking of metals is the calculation's, and may not hold in real contacts. The 25 electron barriers that were calculated at 0.6 eV or less, with 1.5 eV or more for holes, were 0.5 eV too low on average. About a fifth of the library was added after this comparison: most of its magnets, ordered alloys and semimetals, every crystal of over 24 atoms, and those with Pr, Nd or a noble gas. Eleven electron barriers with those metals, seven of them Cr's, were then 0.77 eV off, or 0.43 without Cr on BN, which was 2.2 eV too low. Three more were stopped unfinished.", "properties": {"electron barrier": {"bar": "missed, with an error in a change of substrate of 0.63 eV, against a bar of 0.40 and 1.31 for predicting no change", "least_change_taken_as_resolved": "0.65 eV"}, "hole barrier": {"bar": "missed, with an error in a change of substrate of 0.80 eV, against a bar of 0.40 and 1.71 for predicting no change", "least_change_taken_as_resolved": "0.8 eV"}}, "failed": {"a barrier's change between two metals on one substrate": "an error of 0.44 eV, against a bar of 0.40 and 0.38 for predicting no change", "work of separation": "an error in a change of 1.04 J/m², against a bar of 0.45 and 0.54 for predicting no change"}}, "known_limit": "Against measurements of liquid metals on crystals with a gap, this method's works of separation did worse than predicting no change. They are those of ideal, clean faces, and can be many times the measured ones, above all on diamond, SiC and nitrides. Where our DFT code holds a lanthanide's 4f shell in the core, it uses pslibrary's PAW files with an added f projector. That projector was set by agreement with VASP, so a repeat in VASP isn't wholly independent.", "warnings": ["The 4f electrons of Ho are held in the core, as for a trivalent atom, by pslibrary's PAW files with an added f projector that was set by agreement with VASP.", "Nothing tests how far the two crystals would react in time, or whether this interface could be grown. Other faces, endings or oxygen contents can give very different values."], "caution": "Some of these results are doubtful; see the notes after them.", "substrate": {"formula": "SnO2", "space_group": "P4_2/mnm", "lattice_lengths_A": [4.752, 4.752, 3.205], "face": "(110)", "cells_in_the_ending": 1, "outer_planes_before_relaxing": "O, Sn₂O₂ at 1.3 Å, O at 2.6 Å", "on_the_relaxed_bare_face": "each element's outermost atom lies at a depth of 0.0 Å for O and 1.2 Å for Sn", "hse06_gap_eV": 2.85, "r2scan_rvv10_gap_without_spin_orbit_coupling_eV": 1.75, "spin_orbit_coupling_included": true, "bare_ionisation_energy_eV": 9.12, "bare_electron_affinity_eV": 6.27}, "film": {"formula": "HoRh", "space_group": "Pm-3m", "lattice_lengths_A": [3.374, 3.374, 3.374], "face": "(110)", "cells_in_the_ending": 1, "outer_planes_before_relaxing": "HoRh, HoRh at 2.4 Å", "on_the_relaxed_bare_face": "each element's outermost atom lies at a depth of 0.0 Å for Ho and 0.3 Å for Rh", "note": "The lattice lengths are the unstrained crystal's, and the bare levels the strained film's.", "bare_work_function_eV": 3.78}, "fit": "4 cells of HoRh(110) on 3 of SnO₂(110), with [001] along [1-10], in 64.6 Å² and 148 atoms; the film is strained by +0.7% and −0.4% in the plane and +0.0% along its normal", "values": {"electron_barrier_eV": -0.44, "hole_barrier_eV": 3.29, "work_of_separation_J_per_m2": 3.03, "shortest_distance_across_A": 2.0, "interface_dipole_eV": -2.04}, "standard_errors": {"electron_barrier_eV": 0.44, "hole_barrier_eV": 0.44, "interface_dipole_eV": 0.44}, "definitions": {"electron_barrier_eV": "The substrate's conduction edge less the Fermi level.", "hole_barrier_eV": "The Fermi level less the substrate's valence edge.", "work_of_separation_J_per_m2": "The energy to part the interface into two relaxed slabs, with the film still strained.", "shortest_distance_across_A": "The shortest distance between an atom of the substrate and one of the film.", "interface_dipole_eV": "How far joining raises the film's levels against the substrate's, from where a common vacuum level puts them.", "standard_errors": "Rough allowances for tied endings, a field in a slab, charge in r²SCAN's bands or a semimetal's gap on the k-mesh. They aren't statistical, and leave out the method's own error."}, "search": ["the learned potential PET-MAD, with D3's dispersion, relaxed 32 placings, and has a work of separation of 2.87 J/m² for this one", "SnO₂ ends, before relaxing and in one cell of its face, in O, Sn₂O₂ at 1.3 Å, O at 2.6 Å", "HoRh ends, before relaxing and in one cell of its face, in HoRh, HoRh at 2.4 Å", "the potential has no spin, and was given Y in place of Ho"], "other_endings": [], "bonding": "shortest distance across 2.00 Å (Rh–O, the film's atom first); contacts within 1.17 times their covalent radii and 0.7 Å of both atoms' shortest: Rh–O 4.6 per nm² at 2.00–2.21 Å, Ho–O 15.5 per nm² at 2.22–2.53 Å, Rh–Sn 4.6 per nm² at 2.66–3.17 Å", "structure": {"cell_A": [[0.0, 6.72, 0.0], [-9.614, 0.0, 0.0], [0.0, 0.0, 44.8]], "symbols": "O Sn Sn O O O O Sn Sn O O O O Sn Sn O O O O Sn Sn O O O O Sn Sn O O O O Sn Sn O O O O Sn Sn O O O O Sn Sn O O O O Sn Sn O O O O Sn Sn O O O O Sn Sn O O O O Sn Sn O O O O Sn Sn O O O O Sn Sn O O O O Sn Sn O O O O Sn Sn O O O O Sn Sn O O O O Sn Sn O O O Ho Rh Ho Rh Ho Rh Ho Rh Ho Rh Ho Rh Ho Rh Ho Rh Ho Rh Ho Rh Ho Rh Ho Rh Ho Rh Ho Rh Ho Rh Ho Rh Ho Rh Ho Rh Ho Rh Ho Rh", "substrate_atoms": 108, "positions_from_the_learned_potential_A": [[-6.41, 0.0, 7.08], [-6.41, 3.36, 8.52], [-4.81, 6.72, 8.25], [-4.81, 2.11, 8.25], [-4.81, 4.6, 8.25], [-6.41, 6.72, 9.69], [-6.41, 3.36, 10.51], [-6.41, 6.72, 11.74], [-4.81, 3.36, 11.83], [-4.81, 5.4, 11.79], [-4.81, 1.31, 11.79], [-6.41, 3.36, 13.09], [-6.41, 0.0, 13.83], [-6.41, 3.36, 15.14], [-4.81, 0.0, 15.14], [-4.81, 2.05, 15.14], [-4.81, 4.67, 15.14], [-6.41, 0.0, 16.45], [-6.41, 3.36, 17.19], [-6.41, 0.0, 18.5], [-4.81, 3.36, 18.5], [-4.81, 5.41, 18.5], [-4.81, 1.31, 18.5], [-6.41, 3.36, 19.81], [-6.41, 0.0, 20.55], [-6.41, 3.36, 21.79], [-4.83, 0.0, 21.88], [-4.82, 2.06, 21.92], [-4.82, 4.66, 21.91], [-6.39, 6.72, 23.35], [-6.41, 3.37, 23.9], [-6.43, 0.01, 25.5], [-4.75, 3.37, 25.0], [-4.8, 5.28, 25.54], [-4.8, 1.45, 25.53], [-7.14, 3.36, 26.85], [-3.21, 0.0, 7.08], [-3.21, 3.36, 8.52], [-1.6, 6.72, 8.25], [-1.6, 2.11, 8.25], [-1.6, 4.6, 8.25], [-3.2, 6.72, 9.69], [-3.21, 3.36, 10.51], [-3.2, 6.72, 11.74], [-1.6, 3.36, 11.83], [-1.6, 5.4, 11.79], [-1.6, 1.31, 11.79], [-3.2, 3.36, 13.09], [-3.2, 0.0, 13.83], [-3.2, 3.36, 15.14], [-1.6, 0.0, 15.14], [-1.6, 2.05, 15.14], [-1.6, 4.67, 15.14], [-3.2, 0.0, 16.45], [-3.2, 3.36, 17.19], [-3.2, 0.0, 18.5], [-1.6, 3.36, 18.5], [-1.6, 5.41, 18.5], [-1.6, 1.31, 18.5], [-3.2, 3.36, 19.81], [-3.2, 0.0, 20.55], [-3.2, 3.36, 21.78], [-1.6, 0.0, 21.88], [-1.6, 2.06, 21.86], [-1.6, 4.67, 21.85], [-3.26, 6.72, 23.2], [-3.18, 3.37, 23.81], [-3.11, 0.01, 25.25], [-1.58, 3.36, 25.07], [-1.6, 5.34, 24.9], [-1.6, 1.39, 24.89], [-3.1, 3.36, 26.5], [-0.0, 0.0, 7.08], [-0.0, 3.36, 8.52], [-8.01, 6.72, 8.25], [-8.01, 2.11, 8.25], [-8.01, 4.6, 8.25], [-9.61, 6.72, 9.69], [-0.0, 3.36, 10.51], [-0.0, 6.72, 11.74], [-8.01, 3.36, 11.83], [-8.01, 5.4, 11.79], [-8.01, 1.31, 11.79], [0.0, 3.36, 13.09], [0.0, 0.0, 13.83], [0.0, 3.36, 15.14], [-8.01, 0.0, 15.14], [-8.01, 2.05, 15.14], [-8.01, 4.67, 15.14], [0.0, 0.0, 16.45], [0.0, 3.36, 17.19], [0.0, 0.0, 18.5], [-8.01, 3.36, 18.5], [-8.01, 5.41, 18.5], [-8.01, 1.31, 18.5], [0.0, 3.36, 19.81], [0.0, 0.0, 20.55], [-0.0, 3.36, 21.78], [-8.0, 6.72, 21.9], [-8.0, 2.06, 21.91], [-8.0, 4.66, 21.9], [-9.58, 0.0, 23.22], [-9.61, 3.37, 23.81], [-0.12, 0.01, 25.3], [-8.05, 3.37, 25.0], [-8.1, 5.37, 25.38], [-8.1, 1.36, 25.37], [-0.07, 3.36, 26.52], [-3.74, 1.69, 37.72], [-1.34, 3.37, 37.46], [-1.34, 1.69, 35.24], [-3.74, 3.37, 35.32], [-3.74, 1.69, 32.83], [-1.34, 3.37, 32.83], [-1.31, 1.66, 30.4], [-3.69, 3.37, 30.4], [-3.8, 1.68, 27.86], [-1.38, 3.37, 28.33], [-8.55, 1.69, 37.72], [-6.15, 3.37, 37.46], [-6.15, 1.69, 35.24], [-8.55, 3.37, 35.32], [-8.55, 1.69, 32.83], [-6.15, 3.37, 32.83], [-6.16, 1.68, 30.49], [-8.58, 3.37, 30.38], [-8.45, 1.73, 27.77], [-5.85, 3.37, 28.44], [-3.74, 5.05, 37.72], [-1.34, 0.01, 37.46], [-1.34, 5.05, 35.24], [-3.74, 0.01, 35.32], [-3.74, 5.05, 32.83], [-1.34, 0.01, 32.83], [-1.31, 5.07, 30.4], [-3.74, 0.01, 30.39], [-3.8, 5.05, 27.86], [-1.34, 0.01, 27.96], [-8.55, 5.05, 37.72], [-6.15, 0.01, 37.46], [-6.15, 5.05, 35.24], [-8.55, 0.01, 35.32], [-8.55, 5.05, 32.83], [-6.15, 0.01, 32.83], [-6.16, 5.05, 30.48], [-8.55, 0.01, 30.36], [-8.45, 5.01, 27.77], [-6.14, 0.01, 28.24]], "relaxed_positions_A": [[-6.41, 0.0, 7.08], [-6.41, 3.36, 8.52], [-4.81, 6.72, 8.25], [-4.81, 2.11, 8.25], [-4.81, 4.6, 8.25], [-6.41, 6.72, 9.69], [-6.41, 3.36, 10.51], [-6.41, 6.72, 11.74], [-4.81, 3.36, 11.83], [-4.81, 5.4, 11.79], [-4.81, 1.31, 11.79], [-6.41, 3.36, 13.09], [-6.41, 0.0, 13.83], [-6.41, 3.36, 15.14], [-4.81, 0.0, 15.14], [-4.81, 2.05, 15.14], [-4.81, 4.67, 15.14], [-6.41, 0.0, 16.45], [-6.41, 3.36, 17.19], [-6.41, 0.0, 18.5], [-4.81, 3.36, 18.5], [-4.81, 5.41, 18.5], [-4.81, 1.31, 18.5], [-6.41, 3.36, 19.81], [-6.41, 0.0, 20.55], [-6.4, 3.36, 21.83], [-4.83, -0.0, 21.88], [-4.82, 2.05, 21.86], [-4.82, 4.67, 21.86], [-6.38, 6.72, 23.33], [-6.36, 3.36, 23.93], [-6.39, 0.0, 25.53], [-4.82, 3.36, 25.26], [-4.66, 5.38, 25.48], [-4.66, 1.34, 25.48], [-7.31, 3.36, 26.86], [-3.21, 0.0, 7.08], [-3.21, 3.36, 8.52], [-1.6, 6.72, 8.25], [-1.6, 2.11, 8.25], [-1.6, 4.6, 8.25], [-3.2, 6.72, 9.69], [-3.21, 3.36, 10.51], [-3.2, 6.72, 11.74], [-1.6, 3.36, 11.83], [-1.6, 5.4, 11.79], [-1.6, 1.31, 11.79], [-3.2, 3.36, 13.09], [-3.2, 0.0, 13.83], [-3.2, 3.36, 15.14], [-1.6, 0.0, 15.14], [-1.6, 2.05, 15.14], [-1.6, 4.67, 15.14], [-3.2, 0.0, 16.45], [-3.2, 3.36, 17.19], [-3.2, 0.0, 18.5], [-1.6, 3.36, 18.5], [-1.6, 5.41, 18.5], [-1.6, 1.31, 18.5], [-3.2, 3.36, 19.81], [-3.2, 0.0, 20.55], [-3.22, 3.36, 21.84], [-1.6, 0.0, 21.87], [-1.62, 2.06, 21.85], [-1.62, 4.66, 21.85], [-3.24, 6.72, 23.16], [-3.31, 3.36, 23.9], [-3.07, 0.0, 25.18], [-1.62, 3.36, 25.03], [-1.59, 5.35, 24.86], [-1.59, 1.37, 24.86], [-2.91, 3.36, 26.64], [-0.0, 0.0, 7.08], [-0.0, 3.36, 8.52], [-8.01, 6.72, 8.25], [-8.01, 2.11, 8.25], [-8.01, 4.6, 8.25], [-9.61, 6.72, 9.69], [-0.0, 3.36, 10.51], [-0.0, 6.72, 11.74], [-8.01, 3.36, 11.83], [-8.01, 5.4, 11.79], [-8.01, 1.31, 11.79], [0.0, 3.36, 13.09], [0.0, 0.0, 13.83], [0.0, 3.36, 15.14], [-8.01, 0.0, 15.14], [-8.01, 2.05, 15.14], [-8.01, 4.67, 15.14], [0.0, 0.0, 16.45], [0.0, 3.36, 17.19], [0.0, 0.0, 18.5], [-8.01, 3.36, 18.5], [-8.01, 5.41, 18.5], [-8.01, 1.31, 18.5], [0.0, 3.36, 19.81], [0.0, 0.0, 20.55], [-0.01, 3.36, 21.78], [-7.99, 6.72, 21.92], [-7.99, 2.06, 21.9], [-7.99, 4.66, 21.9], [-9.58, 0.0, 23.18], [-9.63, 3.36, 23.78], [-0.09, 0.0, 25.28], [-8.06, 3.36, 24.97], [-8.08, 5.37, 25.31], [-8.08, 1.35, 25.31], [-0.11, 3.36, 26.45], [-3.8, 1.68, 37.56], [-1.4, 3.36, 37.3], [-1.4, 1.68, 35.08], [-3.8, 3.36, 35.16], [-3.8, 1.68, 32.66], [-1.4, 3.36, 32.66], [-1.36, 1.65, 30.27], [-3.73, 3.36, 30.32], [-3.81, 1.67, 27.84], [-1.38, 3.36, 28.24], [-8.61, 1.68, 37.56], [-6.21, 3.36, 37.3], [-6.21, 1.68, 35.08], [-8.61, 3.36, 35.16], [-8.61, 1.68, 32.66], [-6.21, 3.36, 32.66], [-6.21, 1.69, 30.35], [-8.62, 3.36, 30.28], [-8.53, 1.72, 27.74], [-5.85, 3.36, 28.23], [-3.8, 5.04, 37.56], [-1.4, 0.0, 37.3], [-1.4, 5.04, 35.08], [-3.8, 0.0, 35.16], [-3.8, 5.04, 32.66], [-1.4, 0.0, 32.66], [-1.36, 5.08, 30.27], [-3.8, 0.0, 30.31], [-3.81, 5.05, 27.84], [-1.41, 0.0, 27.88], [-8.61, 5.04, 37.56], [-6.21, 0.0, 37.3], [-6.21, 5.04, 35.08], [-8.61, 0.0, 35.16], [-8.61, 5.04, 32.66], [-6.21, 0.0, 32.66], [-6.21, 5.04, 30.34], [-8.59, 0.0, 30.29], [-8.53, 5.0, 27.74], [-6.19, 0.0, 28.18]], "largest_force_eV_per_A": 0.043}, "notes_on_the_results": {"warnings": ["The Fermi level has reached r²SCAN's own conduction band, whose carriers hold it back, so the barriers are less sure. The edges are read just behind the relaxed atoms.", "A negative barrier's size isn't reliable, since the edges were corrected after the charge had settled, and the k-mesh misses the band's extremum. It means that there is little or no barrier, and that the other is about the gap.", "The crystals have begun to react or mix, and the values include that. These atoms have lost at least half of their shortest bonds to their own crystal, and are bonded to the other: 1 O of SnO₂ (from Sn to Rh)."]}, "run_times": ["structure search with the learned potential PET-MAD and D3 (148 atoms): 687 s on 16 vCPUs (AMD EPYC).", "r²SCAN+rVV10 potentials and edges of a bulk crystal in our DFT code (6 atoms): 6 s on 16 vCPUs (Intel Xeon).", "HSE06 band edges of a bulk crystal in our DFT code (6 atoms): 5 s on 16 vCPUs (AMD EPYC).", "r²SCAN+rVV10 relaxation of a slab in our DFT code, 3 runs (40 to 148 atoms): 46 to 1,529 s each on 16 vCPUs (Intel Xeon).", "r²SCAN+rVV10 single point of a slab in our DFT code (148 atoms): 327 s on 60 vCPUs (Intel Xeon).", "r²SCAN+rVV10 single point of a slab in our DFT code, 2 runs (40 to 108 atoms): 49 to 215 s each on 16 vCPUs (Intel Xeon)."]}